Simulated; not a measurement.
{"title": "Ordered monolayers of R–SO₃H (R = 1H,1H,2H,2H-perfluorodecyl) on bare β-Ga₂O₃(010)", "method": "Plane-wave PAW DFT in VASP 6.6.1, at 0 K with no vibrations. rev-vdW-DF2 relaxed the structures, and r²SCAN+rVV10, optB88-vdW and BEEF-vdW are single points on those. The three vdW-DFs use VASP's recommended PAW datasets at 500 eV, and r²SCAN+rVV10 harder ones at 600 eV. The single points have real-space projectors, a dipole correction and on a metal a finer mesh of k-points than the relaxations. Smearing is Gaussian, of 0.15 eV on a metal and otherwise 0.03, and energies are extrapolated to none. At each density, rigid molecules with extended chains were packed from random starts, the learned potential PET-MAD-S with D3 relaxed and varied the best of those, and DFT relaxed the lowest few. The free molecule is the lowest of up to four conformers, with its chain extended. A second search on the potential began from the lowest arrangements of the heads and their protons that it had found with ethyl tails.", "known_errors": "This kind of calculation missed our marks against measured monolayers, each of which was compared at its measured density, or else at the one with the lowest energy per molecule. For 33 layers the change of work function was off by 0.5 to 0.6 eV (69 to 87%, by the functional), mostly too negative, which is about as poor as guessing one value. Only 8 of those were measured from a clean face, and there rev-vdW-DF2 was off by 0.4 eV (56%). The tilts of 22 were off by 23° (109%), mostly too large. The thicknesses of 13 were off by 18%, and the densities of 18 by 19%, both mostly too small. The energies are unchecked. A second, harder search of 55 random layers found a packing over 0.1 eV lower for 3 of them, by up to 0.3 eV (16%). It moved their changes of work function, which depend strongly on the packing, by about 0.14 eV (12%) on average, and by up to 1.6 eV. Finer k-points moved 16 layers' energies by at most 0.02 eV (0.3% on average). The layer is a perfect crystal with at most three molecules in its cell, on a flat face. So small a cell can space the heads unevenly, which overstates a layer's crowding. A real layer has disordered chains, domains and pinholes, and may rebuild the face, as thiolates do on Cu, Ag and Au by binding adatoms. The search started from the stated form of the head, with acidic protons free to move, so another form may be lower. No barrier to forming the layer, or to its falling apart, was calculated. The energies leave out the entropy that a gas loses on binding, and any solvent, so they don't by themselves say which density forms. ", "face": {"name": "bare β-Ga₂O₃(010)", "made": "The slab was cut from the bulk crystal, with 6 planes, of which the lowest 2 are held. Its back is bare and relaxed. It keeps the lattice constants of r²SCAN+rVV10, and was relaxed again in each layer's own cell.", "known_error": "The values are for the face as it was prepared, unless a doubt says otherwise. "}, "molecule": {"formula": "C₁₀H₅F₁₇O₃S", "smiles": "OS(=O)(=O)CCC(F)(F)C(F)(F)C(F)(F)C(F)(F)C(F)(F)C(F)(F)C(F)(F)C(F)(F)F", "R": "1H,1H,2H,2H-perfluorodecyl"}, "equation": "R–SO₃H → RSO₃* + H*", "notation": "* marks what is on the face, and a negative energy is downhill from the clean face and the gas. The H* is on one of the face's anions. A tilt is from the face's normal, and the thickness runs from the clean face's highest atom to each molecule's highest, both other than H, and is averaged over the cell's molecules. The change of work function is that of the vacuum level over the face, against that under the slab. It leaves out band bending.", "layers": [{"molecules_per_nm²": 2.91, "area_per_molecule_Å²": 34.4, "molecules_in_the_cell": 2, "k_points": "2×3", "energy_of_the_equation_per_molecule_eV": {"rev-vdW-DF2": -3.47, "r²SCAN+rVV10": -4.02, "optB88-vdW": -4.07}, "energy_per_area_in_rev-vdW-DF2_eV_per_nm²": -10.1, "tilt_of_each_tail_degrees": [38, 45], "thickness_Å": 13.0, "gauche_bonds_within_the_cell's_tails": 0, "each_molecule's_bonds_to_the_face_Å": ["O–Ga 1.89, O–Ga 1.94", "O–Ga 1.96"], "packings_relaxed_with_the_potential": 439, "DFT's_other_packings_above_it_eV_per_molecule": [0.0, 0.02]}, {"molecules_per_nm²": 1.46, "area_per_molecule_Å²": 68.7, "molecules_in_the_cell": 1, "k_points": "2×3", "energy_of_the_equation_per_molecule_eV": {"rev-vdW-DF2": -3.99, "r²SCAN+rVV10": -4.58, "optB88-vdW": -4.57}, "energy_per_area_in_rev-vdW-DF2_eV_per_nm²": -5.8, "tilt_of_each_tail_degrees": [71], "thickness_Å": 8.1, "gauche_bonds_within_the_cell's_tails": 0, "each_molecule's_bonds_to_the_face_Å": ["O–Ga 1.89, O–Ga 1.98"], "packings_relaxed_with_the_potential": 240, "DFT's_other_packings_above_it_eV_per_molecule": [0.05, 0.14]}], "between_the_densities": {"molecules_per_nm²_with_the_lowest_energy_per_molecule": {"rev-vdW-DF2": 1.46, "r²SCAN+rVV10": 1.46, "optB88-vdW": 1.46, "BEEF-vdW": 1.46}, "one_density_is_within_0.05_eV_of_the_lowest_in_every_method": true, "energy_of_each_added_molecule_eV": {"from 1.46 to 2.91 per nm²": {"rev-vdW-DF2": -2.9, "r²SCAN+rVV10": -3.5, "optB88-vdW": -3.6, "BEEF-vdW": -2.8}}, "note": "An added molecule's energy is a small difference between two layers, which magnifies their errors several times."}, "structure_of_one_layer": {"molecules_per_nm²": 2.91, "cell_Å": [[2.884, 11.854, 0.0], [-5.797, 0.0, 0.0], [0.0, 0.0, 42.0]], "atoms_Å": ["Ga -2.88 7.38 1.37 held", "Ga -0.05 4.48 1.37 held", "Ga 1.46 10.06 1.40 held", "Ga -4.38 1.80 1.40 held", "O -1.26 7.88 1.00 held", "O -1.66 3.98 1.00 held", "O 1.37 8.22 1.04 held", "O -4.30 3.64 1.04 held", "O -4.34 0.07 1.01 held", "O 1.42 11.79 1.01 held", "Ga -1.46 0.98 2.49 held", "Ga -1.47 10.88 2.49 held", "Ga -2.79 4.06 2.47 held", "Ga -0.13 7.80 2.47 held", "O 0.07 2.01 2.72 held", "O -2.99 9.85 2.72 held", "O -2.98 2.07 2.68 held", "O 0.05 9.79 2.68 held", "O 0.10 5.85 2.57 held", "O -3.03 6.01 2.57 held", "Ga -2.93 6.96 4.21", "Ga 0.01 4.92 4.20", "Ga 1.55 9.96 4.27", "Ga -4.47 1.88 4.27", "O -1.30 7.80 4.12", "O -1.61 4.07 4.07", "O 1.30 7.99 4.17", "O -4.23 3.88 4.12", "O -4.32 -0.04 4.15", "O -1.50 0.02 4.15", "Ga -1.48 1.03 5.71", "Ga -1.47 10.84 5.72", "Ga -2.81 4.03 5.56", "Ga -0.14 7.82 5.66", "O 0.13 1.93 5.76", "O -3.07 9.92 5.80", "O -3.04 2.07 5.70", "O 0.10 9.79 5.76", "O 0.07 5.92 5.74", "O -2.97 5.95 5.74", "Ga -2.95 6.86 7.38", "Ga 0.02 4.90 7.30", "Ga 1.51 9.99 7.33", "Ga -4.54 1.91 7.39", "O -1.35 7.77 7.25", "O -1.55 4.01 7.09", "O 1.33 7.96 7.32", "O -4.23 3.88 7.13", "O -1.41 11.84 7.32", "O -1.53 0.07 7.32", "Ga -1.42 1.23 8.80", "Ga -1.31 10.81 8.85", "Ga -2.82 3.99 8.46", "Ga -0.16 7.84 8.70", "O 0.07 2.20 8.78", "O -2.96 10.01 8.78", "O -3.00 2.21 8.81", "O 0.15 9.71 8.75", "O 0.20 5.93 8.90", "O -3.04 5.75 8.90", "O -3.06 1.39 12.10", "S -2.86 0.20 11.33", "O -1.65 0.20 10.43", "O -4.10 -0.12 10.49", "C -2.66 -1.23 12.36", "C -1.68 -1.05 13.52", "C -1.99 -2.16 14.52", "F -3.20 -1.91 15.12", "F -2.10 -3.37 13.85", "C -0.95 -2.34 15.65", "F 0.22 -2.73 15.07", "F -0.76 -1.11 16.24", "C -1.32 -3.38 16.77", "F -2.24 -2.82 17.61", "F -1.88 -4.49 16.19", "C -0.08 -3.84 17.61", "F 0.61 -2.73 17.98", "F 0.72 -4.62 16.82", "C -0.44 -4.66 18.90", "F -1.39 -5.59 18.59", "F -0.95 -3.80 19.83", "C 0.80 -5.41 19.52", "F 1.17 -6.41 18.66", "F 1.82 -4.51 19.64", "C 0.55 -6.07 20.91", "F -0.43 -7.01 20.78", "F 0.15 -5.13 21.81", "C 1.81 -6.78 21.53", "F 2.32 -7.71 20.70", "F 2.77 -5.87 21.82", "F 1.42 -7.38 22.68", "H -3.68 -1.43 12.72", "H -2.37 -2.05 11.68", "H -0.64 -1.15 13.18", "H -1.82 -0.08 14.02", "O 2.16 8.07 10.46", "S 3.40 7.90 11.26", "O 3.54 8.86 12.33", "O 4.63 7.93 10.37", "C 3.37 6.27 11.98", "C 4.74 5.89 12.54", "C 4.56 4.81 13.59", "F 3.85 5.35 14.65", "F 3.82 3.77 13.08", "C 5.89 4.22 14.16", "F 6.48 3.46 13.19", "F 6.72 5.28 14.44", "C 5.72 3.36 15.45", "F 5.32 4.19 16.47", "F 4.75 2.43 15.22", "C 7.01 2.59 15.93", "F 8.10 3.37 15.70", "F 7.12 1.44 15.21", "C 6.97 2.25 17.47", "F 5.71 1.88 17.82", "F 7.31 3.37 18.16", "C 7.94 1.08 17.88", "F 7.33 -0.11 17.59", "F 9.08 1.17 17.14", "C 8.32 1.10 19.40", "F 7.18 1.29 20.13", "F 9.17 2.14 19.62", "C 9.02 -0.19 19.93", "F 8.19 -1.25 19.91", "F 10.12 -0.47 19.19", "F 9.41 0.03 21.21", "H 2.60 6.34 12.77", "H 3.03 5.58 11.19", "H 5.40 5.52 11.74", "H 5.22 6.75 13.02", "H -4.59 5.85 9.12", "H -3.27 9.41 9.52"]}, "run_times": ["rev-vdW-DF2 relaxation of a molecule in VASP, with the learned potential PET-MAD-S choosing the steps, 3 runs (36 atoms): 554 to 1,291 s each on 32 vCPUs (AMD EPYC).", "single points of a molecule in VASP, in rev-vdW-DF2, optB88-vdW, BEEF-vdW (36 atoms): 1,272 s on 32 vCPUs (AMD EPYC).", "single points of a molecule in VASP, in r²SCAN+rVV10 (36 atoms): 409 s on 32 vCPUs (Intel Xeon).", "search over packings with the learned potential PET-MAD-S and D3, 6 runs (84 to 132 atoms): 821 to 1,150 s each on 32 vCPUs (AMD EPYC).", "rev-vdW-DF2 relaxation in VASP, with the learned potential PET-MAD-S choosing the steps, 9 runs (60 to 132 atoms): 527 to 3,874 s each on 32 vCPUs (AMD EPYC, Intel Xeon).", "single points in VASP, in rev-vdW-DF2, optB88-vdW, BEEF-vdW, 3 runs (60 to 132 atoms): 964 to 2,703 s each on 32 vCPUs (AMD EPYC).", "single points in VASP, in r²SCAN+rVV10, 3 runs (60 to 132 atoms): 4,517 to 11,587 s each on 32 vCPUs (AMD EPYC, Intel Xeon).", "single points in VASP, in rev-vdW-DF2, with spin, 2 runs (96 to 132 atoms): 1,420 to 1,536 s each on 32 vCPUs (AMD EPYC).", "search over packings with the learned potential PET-MAD-S and D3, 6 runs (72 to 96 atoms): 344 to 551 s each on 16 vCPUs (AMD EPYC, Intel Xeon)."]}